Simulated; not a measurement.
{"title": "Ga (adatom) + Sb (top layer) → Ga (top layer) + Sb (adatom), on Si(001)-2×1, with its top layer of Sb", "sort": "incorporation of an adatom", "process": "epitaxy on Si from the vapour, or its doping, pretreatment or contamination", "equation": "Ga (adatom) + Sb (top layer) → Ga (top layer) + Sb (adatom)", "surface": "Si(001)-2×1, with its top layer of Sb: rows of dimers, eight to a cell. It is clean.", "series": [{"series": "incorporation of an adatom, as the dopant changes (crystal: Si; face: (001)-2×1; cover: none; top layers: with its top layer of Sb)", "what_changes": "the dopant", "here": "Ga"}, {"series": "incorporation of an adatom, as the top layers change (dopant: Ga; crystal: Si; face: (001)-2×1; cover: none)", "what_changes": "the top layers", "here": "with its top layer of Sb"}], "method": {"slab": "The slab has 7 atomic layers, and was built at the bulk's r²SCAN+rVV10 lattice constants. Its lowest two layers are held, as is the underside's ending of H. The top's reconstruction and cover were chosen, and weren't tested against others. For this record DFT relaxed all but the 64 held atoms of the slab's 145 (GaSi₉₆Sb₁₆H₃₂), in a periodic cell of 15.37 by 15.37 Å at 90° (2.36 nm²) that is 25 Å high. Any DFT that went into making the slab beforehand, as for its lattice constants, was done in our DFT code, another plane-wave PAW code.", "dft": "Plane-wave PAW DFT in VASP 6.6.1, with a cutoff of 500 eV, the single k-point (0.25, 0.25), Gaussian smearing of 0.02 eV and a dipole correction. The PAW datasets are VASP's Ga_d, H_GW, Sb_GW and Si, whose projectors are applied in real space on slabs. Structures were converged on r²SCAN+rVV10's own forces, to 0.03 eV/Å unless a doubt says otherwise, by our optimiser, in which a learned potential only chooses the next point. Each energy is then a single point from a fresh start, with its total moment held at a whole number. Where a closed shell on a slab had orbitals that polarise easily, or a narrow gap, a start with opposed moments was tried too, and a triplet if that won, if the gap was narrow or, in r²SCAN+rVV10, if one atom had filled and empty levels close together. A molecule with a small gap was tried at other total moments. Other methods began from r²SCAN+rVV10's moments, and on a slab kept an open shell's total. The lowest state is given, and that search can miss a lower one. The values in HSE06-D3(BJ), rev-vdW-DF2 and RPBE are such single points on r²SCAN+rVV10's structures, and not those methods' own minima or saddles. RPBE has no dispersion term, so can put a state that dispersion binds, as it does a large adsorbed molecule, far too high. Short launches in RPBE start each run, seed its spins, and print the charges of r²SCAN+rVV10's orbitals, which they then hold still. Their energies and forces, of which VASP can warn, aren't used.", "search": "Where a state's sites or forms were searched, that was done with the potential PET-MAD (PET-MAD-S 1.6, learned from r²SCAN without spin), with D3(BJ) added. DFT relaxed the lowest few, and its lowest is given, passing over any that were seen to have split or swapped atoms. A lower form may exist. Further starts, with the atom inside an opened dimer, were built by rule."}, "known_errors": ["This sort of energy hasn't been checked against measurements. These checks, and any counts of repeated searches, are from calculations in our DFT code, another code. On our DFT code's structures for 81 cases, VASP's barriers and energies differed from that code's by a mean 0.016 eV in r²SCAN+rVV10 (1.4% of their mean size), by 0.009 eV or less in HSE06-D3(BJ) and RPBE (under 1%), and by 0.031 eV in rev-vdW-DF2 (3%). In the 38 quickest of 64 cases that were repeated whole, r²SCAN+rVV10's values differed by a median 0.013 eV (1%). But three of those searches ended with another path or site, and had values up to fourfold, or 1.5 eV, apart.", "In our DFT code, a finer k-mesh moved barriers and reaction energies by under 0.01 eV on average (under 1%), and by 0.17 eV at most.", "Energies are electronic ones, extrapolated to no smearing, with no zero-point, thermal or entropy terms and no spin–orbit coupling. They hold for this slab and coverage, and the slab's size wasn't varied for this case."], "values": [{"quantity": "incorporation energy", "definition": "The change in energy as an adatom of Ga and one Sb atom of the top layer swap roles, which is negative where that is favoured. Each adatom is in the lowest place that was found near the site, other than those in which it enters the lattice, which can be lower, and apart from any that only this narrow cell allows. No path between the two was calculated.", "eV": {"r²SCAN+rVV10": 0.02, "HSE06-D3(BJ)": 0.16, "rev-vdW-DF2": 0.24, "RPBE": 0.08}, "agreement": "The slab's 3 methods with dispersion agree on the sign, and span 0.22 eV."}], "notes": ["HSE06-D3(BJ)'s exact exchange is on VASP's coarser grid (PRECFOCK = Fast). "], "states": {"about": "All of these are r²SCAN+rVV10's, unless a key names another method. An atom's number is its place in the cell, and a bonded neighbour is any atom within about 1.3 times the sum of the covalent radii, which at a saddle can be a mere contact. An atom's moment is that within its Voronoi cell. A slab's gap and edges are those of the whole thin slab at its k-points, surface states and underside included, so they aren't the material's own. Those points omit Γ, so they can overstate even the slab's gap, and serve only to compare states. The dipole is the whole cell's, and is positive where its positive end is on top. Bader's charges are left out where their basins were doubtful, and on a slab with covalent bonds between like atoms, where their signs can mislead. Hirshfeld's are on another scale, and are usually several times smaller. ", "each": [{"state": "Ga as an adatom", "formula": "GaSi₉₆Sb₁₆H₃₂", "forms_relaxed_by_dft": 6, "bonded_neighbours_Å": {"Ga145": "Sb11 2.67, Sb12 2.67", "Sb11": "Si23 2.58, Si27 2.59, Ga145 2.67"}, "hirshfeld_charges_e": {"Ga145": 0.12, "Sb11": 0.0}, "moments_muB": {"cell": 1.0, "Ga145": 0.41, "Sb11": 0.14, "Sb12": 0.14}, "gap_eV": {"r²SCAN+rVV10": 0.68, "HSE06-D3(BJ)": 0.88}, "band_edges_from_the_vacuum_eV": {"r²SCAN+rVV10": {"highest_filled": -4.86, "lowest_empty": -4.18}, "HSE06-D3(BJ)": {"highest_filled": -4.92, "lowest_empty": -4.04}}, "dipole_e_Å": -0.07, "positions_Å": "Sb11 7.19 7.68 15.42; Sb12 12.03 7.68 15.42; Si23 7.72 5.77 13.76; Si27 7.70 9.60 13.75; Ga145 9.61 8.50 16.20"}, {"state": "Ga in the top layer, and the Sb atom that it displaced as an adatom nearby", "formula": "GaSi₉₆Sb₁₆H₃₂", "forms_relaxed_by_dft": 9, "bonded_neighbours_Å": {"Sb145": "Ga11 2.57, Sb12 2.87", "Ga11": "Si27 2.35, Si23 2.35, Sb145 2.57"}, "hirshfeld_charges_e": {"Sb145": 0.03, "Ga11": 0.07}, "moments_muB": {"cell": 1.0, "Sb145": 0.82}, "gap_eV": {"r²SCAN+rVV10": 0.98, "HSE06-D3(BJ)": 1.36}, "band_edges_from_the_vacuum_eV": {"r²SCAN+rVV10": {"highest_filled": -5.36, "lowest_empty": -4.38}, "HSE06-D3(BJ)": {"highest_filled": -5.55, "lowest_empty": -4.19}}, "dipole_e_Å": -0.12, "positions_Å": "Ga11 8.16 7.69 14.98; Sb12 11.88 7.69 15.39; Si23 7.73 5.72 13.76; Si27 7.73 9.66 13.76; Sb145 9.59 7.69 17.11"}]}, "run_times": ["relaxations with the learned potential PET-MAD and D3(BJ), 2 runs (145 atoms): 351 to 836 s each on 8 vCPUs (AMD EPYC).", "r²SCAN+rVV10 relaxation in VASP, with the learned potential PET-MAD choosing the steps, 15 runs (145 atoms): 2,132 to 8,054 s each on 32 vCPUs (AMD EPYC, Intel Xeon).", "r²SCAN+rVV10 single point in VASP, after a rough start in RPBE, 15 runs (145 atoms): 1,750 to 4,337 s each on 32 vCPUs (AMD EPYC, Intel Xeon).", "rev-vdW-DF2 single point in VASP, after a rough start in RPBE, 2 runs (145 atoms): 1,132 to 1,477 s each on 16 vCPUs (AMD EPYC).", "RPBE single point in VASP, after a rough start in RPBE, 2 runs (145 atoms): 799 to 802 s each on 16 vCPUs (AMD EPYC).", "HSE06-D3(BJ) single point in VASP, after a rough start in RPBE, 2 runs (145 atoms): 4,647 to 5,630 s each on 32 vCPUs (AMD EPYC)."]}